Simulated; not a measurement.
{"series": "The wires of ZrSi2 (C49) along [001]", "what_changes": "the diameter, and with it the cross-section's shape and any surplus element", "about": "These values are gathered from the members' own records, and the series may have further members that aren't given here. A pair of members is compared in the methods that have both. The methods disagree on it if two put it in opposite orders, each by more than any stated margin, and it's otherwise too close to tell if one is within that margin. Signs are counted likewise. A percentage is null where the mean size is within the margin. Agreement between methods doesn't show that they're right.", "quantities": [{"quantity": "the ballistic conductance per area along [001], in 1/(fΩ m²)", "methods_and_checks": [{"for": ["0.42 nm, of ZrSi2", "0.59 nm, of Zr2Si4", "0.84 nm, of Zr4Si8", "0.93 nm, of Zr5Si10"], "about": "Plane-wave DFT in VASP, for perfect, free-standing cuts through the crystal, relaxed in r²SCAN in their shortest repeat, and scaled to each other method's lattice. Sizes are nominal. The ballistic conductance counts the open channels at 300 K, and isn't a resistivity. It hasn't been checked against measurements."}, {"for": ["1.32 nm, of Zr10Si20", "1.56 nm, of Zr14Si28"], "about": "Plane-wave DFT in VASP, for perfect, free-standing cuts through the crystal, relaxed in r²SCAN in their shortest repeat, and scaled to each other method's lattice. PBEsol+SOC has spin–orbit coupling. Sizes are nominal. The ballistic conductance counts the open channels at 300 K, and isn't a resistivity. It hasn't been checked against measurements."}], "members": [{"member": "0.42 nm, of ZrSi2", "note": "It has moments in r²SCAN, unlike the bulk in these runs. r²SCAN tends to overestimate a metal's moments, so they may be too large or spurious. In r²SCAN two starts ended in different states of the spins, and this is the lowest that we found. In PBEsol and RPBE two starts ended in different states of the spins. ", "r²SCAN": 0.802, "PBEsol": 1.08, "RPBE": 0.807}, {"member": "0.59 nm, of Zr2Si4", "note": "It has moments in r²SCAN, unlike the bulk in these runs. r²SCAN tends to overestimate a metal's moments, so they may be too large or spurious.", "r²SCAN": 0.708, "PBEsol": 1.12, "RPBE": 0.732}, {"member": "0.84 nm, of Zr4Si8", "note": "It has moments in r²SCAN, unlike the bulk in these runs. r²SCAN tends to overestimate a metal's moments, so they may be too large or spurious. In r²SCAN two starts ended in different states of the spins, and this is the lowest that we found.", "r²SCAN": 0.303, "PBEsol": 0.429, "RPBE": 0.395}, {"member": "0.93 nm, of Zr5Si10", "note": "An atom moved by 0.6 Å from the ideal cut, so this has partly rebuilt itself, and may no longer have the named faces or the crystal's packing. It has moments in r²SCAN, unlike the bulk in these runs. r²SCAN tends to overestimate a metal's moments, so they may be too large or spurious. In r²SCAN, PBEsol and RPBE the conductance changes by over half within 0.1 eV of the chemical potential, so a small error in the levels would move it much.", "r²SCAN": 0.183, "PBEsol": 0.254, "RPBE": 0.252}, {"member": "1.32 nm, of Zr10Si20", "r²SCAN": 0.221, "PBEsol": 0.277, "RPBE": 0.248, "PBEsol+SOC": 0.278}, {"member": "1.56 nm, of Zr14Si28", "note": "An atom moved by 1.5 Å from the ideal cut, so this has partly rebuilt itself, and may no longer have the named faces or the crystal's packing.", "r²SCAN": 0.345, "PBEsol": 0.348, "RPBE": 0.339, "PBEsol+SOC": 0.332}], "agreement": {"margin": 0.01, "all methods": {"on_each_member's_sign": {"agree": 6, "disagree": 0}, "on_each_pair's_order": {"agree": 12, "disagree": 2, "too_close_to_tell": 1}}, "PBEsol against r²SCAN": {"on_each_member's_sign": {"agree": 6, "disagree": 0}, "on_each_pair's_order": {"agree": 13, "disagree": 2}, "mean_difference": 0.158, "mean_absolute_difference_as_percent_of_the_mean_size": 36.9, "mean_absolute_difference_in_changes_between_members_as_percent_of_their_mean_size": 60.2}, "RPBE against r²SCAN": {"on_each_member's_sign": {"agree": 6, "disagree": 0}, "on_each_pair's_order": {"agree": 13, "disagree": 1, "too_close_to_tell": 1}, "mean_difference": 0.0352, "mean_absolute_difference_as_percent_of_the_mean_size": 8.7, "mean_absolute_difference_in_changes_between_members_as_percent_of_their_mean_size": 14.9}, "PBEsol+SOC against r²SCAN": {"on_each_member's_sign": {"agree": 2, "disagree": 0}, "on_each_pair's_order": {"agree": 1, "disagree": 0}, "mean_difference": 0.022, "mean_absolute_difference_as_percent_of_the_mean_size": 12.4, "mean_absolute_difference_in_changes_between_members_as_percent_of_their_mean_size": 56.5}}}, {"quantity": "the excess energy over the bulk and any surplus element, for the nominal surface, in J/m²", "methods_and_checks": [{"for": ["0.42 nm, of ZrSi2", "0.59 nm, of Zr2Si4", "0.84 nm, of Zr4Si8", "0.93 nm, of Zr5Si10"], "about": "Plane-wave DFT in VASP, for perfect, free-standing cuts through the crystal, relaxed in r²SCAN in their shortest repeat, and scaled to each other method's lattice. Sizes are nominal. The ballistic conductance counts the open channels at 300 K, and isn't a resistivity. It hasn't been checked against measurements."}, {"for": ["1.32 nm, of Zr10Si20", "1.56 nm, of Zr14Si28"], "about": "Plane-wave DFT in VASP, for perfect, free-standing cuts through the crystal, relaxed in r²SCAN in their shortest repeat, and scaled to each other method's lattice. PBEsol+SOC has spin–orbit coupling. Sizes are nominal. The ballistic conductance counts the open channels at 300 K, and isn't a resistivity. It hasn't been checked against measurements."}], "members": [{"member": "0.42 nm, of ZrSi2", "note": "It has moments in r²SCAN, unlike the bulk in these runs. r²SCAN tends to overestimate a metal's moments, so they may be too large or spurious. In r²SCAN two starts ended in different states of the spins, and this is the lowest that we found. In PBEsol and RPBE two starts ended in different states of the spins. ", "r²SCAN": 2.19, "PBEsol": 2.4, "RPBE": 1.93}, {"member": "0.59 nm, of Zr2Si4", "note": "It has moments in r²SCAN, unlike the bulk in these runs. r²SCAN tends to overestimate a metal's moments, so they may be too large or spurious.", "r²SCAN": 1.62, "PBEsol": 1.81, "RPBE": 1.4}, {"member": "0.84 nm, of Zr4Si8", "note": "It has moments in r²SCAN, unlike the bulk in these runs. r²SCAN tends to overestimate a metal's moments, so they may be too large or spurious. In r²SCAN two starts ended in different states of the spins, and this is the lowest that we found.", "r²SCAN": 2.0, "PBEsol": 2.18, "RPBE": 1.75}, {"member": "0.93 nm, of Zr5Si10", "note": "An atom moved by 0.6 Å from the ideal cut, so this has partly rebuilt itself, and may no longer have the named faces or the crystal's packing. It has moments in r²SCAN, unlike the bulk in these runs. r²SCAN tends to overestimate a metal's moments, so they may be too large or spurious. In r²SCAN, PBEsol and RPBE the conductance changes by over half within 0.1 eV of the chemical potential, so a small error in the levels would move it much.", "r²SCAN": 1.99, "PBEsol": 2.16, "RPBE": 1.72}, {"member": "1.32 nm, of Zr10Si20", "r²SCAN": 1.77, "PBEsol": 1.96, "RPBE": 1.53}, {"member": "1.56 nm, of Zr14Si28", "note": "An atom moved by 1.5 Å from the ideal cut, so this has partly rebuilt itself, and may no longer have the named faces or the crystal's packing.", "r²SCAN": 1.79, "PBEsol": 1.97, "RPBE": 1.54}], "agreement": {"margin": 0.03, "all methods": {"on_each_member's_sign": {"agree": 6, "disagree": 0}, "on_each_pair's_order": {"agree": 13, "disagree": 0, "too_close_to_tell": 2}}, "PBEsol against r²SCAN": {"on_each_member's_sign": {"agree": 6, "disagree": 0}, "on_each_pair's_order": {"agree": 13, "disagree": 0, "too_close_to_tell": 2}, "mean_difference": 0.187, "mean_absolute_difference_as_percent_of_the_mean_size": 9.9, "mean_absolute_difference_in_changes_between_members_as_percent_of_their_mean_size": 6.4}, "RPBE against r²SCAN": {"on_each_member's_sign": {"agree": 6, "disagree": 0}, "on_each_pair's_order": {"agree": 13, "disagree": 0, "too_close_to_tell": 2}, "mean_difference": -0.248, "mean_absolute_difference_as_percent_of_the_mean_size": 13.1, "mean_absolute_difference_in_changes_between_members_as_percent_of_their_mean_size": 8.3}}}]}